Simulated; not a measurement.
{"property": "nucleation of a metal on a surface: a small cluster, flat against heaped", "metal": "Ag", "atoms": 6, "substrate": "Si(100)-(2×1), with one H on each dimer atom", "series": ["Ag clusters on Si(100)-(2×1), with one H on each dimer atom, by the number of atoms", "Clusters of 6 atoms on Si(100)-(2×1), with one H on each dimer atom, by the metal", "Clusters of 6 Ag atoms, by the substrate"], "slab": "The slab was cut from the bulk crystal, with 7 atomic layers and an H-capped back. The lowest 2 layers and their H are held. Its cell has 80 atoms. This is the flat monohydride, whereas a wafer that was last cleaned in HF is rougher and richer in H.", "method": "Plane-wave PAW DFT, with a dipole correction, a 2×2 k-mesh shifted off Γ and 0.03 eV of Gaussian smearing, from which the energies are extrapolated to none. r²SCAN+rVV10 (cutoff 510 eV) chose the structures. PBEsol (510 eV) and rev-vdW-DF2 (510 eV) relaxed those again wherever they give a value, with no wider search. All are on r²SCAN+rVV10's lattice. HSE06+D3(BJ) (510 eV) gives single points on r²SCAN+rVV10's structures. In the DFT code each final energy had a search for lower electronic states with collinear spins, which doesn't try every magnetic order. There is no spin–orbit, zero-point or thermal term, and no vibrations were calculated. The free atom is in each method's lowest state, which needn't be the real atom's.", "search": "The learned potentials PET-MAD-S v1.6.0 and PET-OMat-S v1.0.0 (with D3) and a third one relaxed 526 random, grown and altered starts, and any that split or came within 4.3 Å of its periodic image was dropped. r²SCAN+rVV10 at 450 eV on a 1×1 k-mesh shifted off Γ began to relax 23 of their low structures, and went on with 8, of which 5 had the full settings. A potential also chose some of the relaxations' steps, but every structure here ends on DFT's own forces (at most 0.06 eV/Å, or 0.08 in the other relaxed methods).", "definitions": "A cluster is heaped if an atom sits on top of others, or stands over 1.2 Å above one and clearly further from the slab, so an upright one counts. Any other is called flat, and can be tilted, puckered or even three-dimensional. Either may be a saddle. One under which a bond of the slab has parted counts apart, as reacted. Reactions, alloying and defects weren't searched for. But for their difference, the energies are of the lower of flat and heaped, and a positive binding is a gain.", "known_errors": "This method missed our own marks against measurements. In r²SCAN+rVV10, dimers' binding on metals had a median error of 47% (0.09 eV; always guessing the measured median gives 34%), too strong in 6 of 14, with the right sign in 10 of 11 changes over 0.1 eV. Lone atoms' binding, nearly all on metals, had a median error of 26% (0.53 eV; always guessing the measured median gives 15%), too strong in 21 of 26, with the right sign in 48 of 62 changes over 0.1 eV. Whether the flat cluster of six is the lower gave the observed wetting in 50 of 59 pairs, and wrongly said 'wets' in 9 and 'does not wet' in 0, while guessing that metals alone are wetted gets 50. No nitride, silica or passivated face was among these. A search of twice the effort from another seed, on 25 random pairs of this sort, ended over 0.1 eV lower for 8 of 129 structures and as much higher for 1 (by at most 1.2 eV, or 11% of that one's binding against free atoms). It found 6 forms that the first hadn't, and missed 3. With a denser mesh (and a metal one layer thicker) or a wider sheet, the binding per atom of 12 clusters of four against free atoms moved by at most 0.09 eV (2%). Heaped less flat moved by at most 0.11 eV (10% of its mean size), but for one case whose new search missed the lowest heap, by 2.0 eV.", "doubts": ["Some of these results are doubtful; see the notes after them."], "note": "Its flat form's atoms differ in height by 1.3 Å, so that form isn't a level layer.", "energies_eV": {"heaped less flat, for the whole cluster (positive if flat is lower)": {"r²SCAN+rVV10": -0.18, "PBEsol": 0.11, "rev-vdW-DF2": -0.33, "HSE06+D3(BJ)": -0.16}, "binding per atom, against lone adatoms": {"r²SCAN+rVV10": 0.7, "PBEsol": 0.5, "rev-vdW-DF2": 0.67, "HSE06+D3(BJ)": 0.67}, "binding of the last atom, against a lone adatom": {"r²SCAN+rVV10": 0.8, "PBEsol": 0.4, "rev-vdW-DF2": 1.0}, "energy per atom over the bulk metal": {"r²SCAN+rVV10": 1.28, "PBEsol": 1.08, "rev-vdW-DF2": 1.1}, "binding per atom, against free atoms": {"r²SCAN+rVV10": 1.89, "PBEsol": 2.01, "rev-vdW-DF2": 1.66, "HSE06+D3(BJ)": 1.75}, "binding against two clusters, of 4 and 2 atoms": {"r²SCAN+rVV10": 0.92, "PBEsol": 0.7, "rev-vdW-DF2": 0.9, "HSE06+D3(BJ)": 0.86}, "binding against two clusters, of 3 and 3 atoms": {"r²SCAN+rVV10": 1.48, "PBEsol": 1.07, "rev-vdW-DF2": 1.48}}, "agreement_on_the_sign": {"heaped less flat, for the whole cluster (positive if flat is lower)": "the methods disagree", "binding per atom, against lone adatoms": "all 4 methods agree"}, "reacted_over_the_lowest_intact_in_r²SCAN+rVV10_eV": -0.63, "structures_in_r²SCAN+rVV10": {"surface_cell_ang": [[10.87, 0.0], [0.0, 10.87]], "flat": {"shape": "three-dimensional", "raised_atoms": 0, "distances_between_neighbours_ang": [2.6, 2.6, 2.67, 2.7, 2.74, 2.76, 2.77], "each_atom's_nearest_in_the_slab_ang": ["H 1.93, Si 2.65", "H 1.98", "H 2.16, H 2.21, Si 2.65, Si 2.75, Si 2.76", "Si 2.64, Si 2.69, H 2.94", "H 1.92, Si 2.63, Si 2.91", "H 2.11, H 2.38, Si 2.66, Si 2.66, Si 2.92"], "heights_over_the_clean_slab's_highest_atom_but_H_ang": [1.65, 1.91, 1.39, 0.65, 1.54, 1.34], "largest_move_of_a_slab_atom_but_H_ang": 0.25, "bader_charge_e": -0.03, "atoms'_Hirshfeld_moments_muB": [0.0, 0.0, 0.0, 0.0, 0.0, 0.0], "moment_of_the_cell_muB": 0.0, "highest_filled_and_lowest_empty_level_on_the_mesh_from_the_vacuum_eV": [-4.01, -3.61], "binding_within_the_cluster_lifted_off_and_frozen_eV": 7.6, "binding_of_that_frozen_cluster_to_the_slab_eV": 3.58, "distance_to_its_periodic_image_ang": 6.1, "atoms_from_its_middle_ang": ["Ag -2.02 -0.66 0.24", "Ag 0.17 1.02 0.50", "Ag 0.39 -1.59 -0.03", "Ag -3.01 -3.04 -0.76", "Ag 1.66 3.29 0.13", "Ag 2.81 0.97 -0.07"], "nearest_slab_atoms_ang": ["H 2.04 5.17 0.00", "H -3.89 -0.22 0.13", "H -1.10 2.49 0.11", "H 2.50 -1.12 0.07", "H -0.27 -3.69 0.08", "H 4.93 2.06 -0.03", "Si 1.64 5.36 -1.50", "Si -1.99 -4.67 -2.57", "Si -3.99 -0.02 -1.41", "Si 0.77 -2.05 -2.61", "Si 2.72 -1.29 -1.47", "Si 3.49 0.68 -2.63", "Si -4.69 -1.94 -2.55", "Si -0.09 -3.91 -1.42", "Si 0.61 3.53 -2.58", "Si 5.26 1.71 -1.47", "Si -1.28 2.72 -1.40", "Si -2.11 0.84 -2.55", "Si -3.36 -3.31 -3.94", "H -3.36 -6.16 -0.02", "H -6.22 -3.33 -0.02"]}, "heaped": {"shape": "three-dimensional", "raised_atoms": 4, "distances_between_neighbours_ang": [2.61, 2.71, 2.74, 2.75, 2.76, 2.77, 2.78, 2.79, 2.81, 2.81, 2.81, 2.98], "each_atom's_nearest_in_the_slab_ang": ["H 1.79, Si 2.80", "Si 2.73, H 2.94, Si 3.01, H 3.13", "Si 2.65, Si 2.66, Si 2.66, Si 2.97, Si 2.98", "H 2.13", "H 1.87", "H 3.71"], "heights_over_the_clean_slab's_highest_atom_but_H_ang": [2.37, 0.93, 0.02, 2.05, 2.52, 3.71], "largest_move_of_a_slab_atom_but_H_ang": 0.23, "bader_charge_e": 0.03, "atoms'_Hirshfeld_moments_muB": [0.0, 0.0, 0.0, 0.0, 0.0, 0.0], "moment_of_the_cell_muB": 0.0, "highest_filled_and_lowest_empty_level_on_the_mesh_from_the_vacuum_eV": [-4.01, -3.61], "binding_within_the_cluster_lifted_off_and_frozen_eV": 8.9, "binding_of_that_frozen_cluster_to_the_slab_eV": 2.46, "distance_to_its_periodic_image_ang": 7.9, "atoms_from_its_middle_ang": ["Ag 0.94 -0.92 0.44", "Ag 1.19 1.48 -1.00", "Ag -0.54 -0.50 -1.91", "Ag -1.56 -2.08 0.11", "Ag -1.18 0.60 0.59", "Ag 1.15 1.42 1.78"], "nearest_slab_atoms_ang": ["H 2.25 -1.86 -0.34", "H -1.88 2.06 -0.35", "H -1.22 -4.09 -0.51", "Si 0.18 -2.76 -3.10", "Si -2.81 0.21 -3.11", "Si -1.28 -1.24 -4.36", "Si -0.05 2.82 -3.03", "Si 2.07 -1.92 -1.92", "H -4.16 -1.15 -0.52", "H 1.33 4.36 -0.48", "Si -1.99 2.09 -1.91", "Si 2.81 0.00 -3.07", "H 4.28 1.36 -0.51", "Si -0.82 -4.53 -1.92", "Si 0.91 4.65 -1.89", "Si 1.39 1.43 -4.36"]}, "reacted": {"shape": "three-dimensional", "distances_between_neighbours_ang": [2.65, 2.67, 2.7, 2.73, 2.74, 2.74, 2.75, 2.8, 2.81, 2.84, 2.95, 3.16], "each_atom's_nearest_in_the_slab_ang": ["H 2.11, Si 2.62, Si 2.68, Si 2.68", "H 1.96, Si 2.71, Si 2.95", "H 1.83, H 1.86", "H 1.84, Si 2.52", "H 3.63", "H 3.21"], "heights_over_the_clean_slab's_highest_atom_but_H_ang": [1.45, 1.59, 1.89, 2.44, 3.81, 3.8], "slab_bonds_parted": {"H–Si": 1}, "largest_move_of_a_slab_atom_but_H_ang": 0.15, "bader_charge_e": 0.28, "atoms'_Hirshfeld_moments_muB": [0.0, 0.0, 0.0, 0.0, 0.0, 0.0], "moment_of_the_cell_muB": 0.0, "highest_filled_and_lowest_empty_level_on_the_mesh_from_the_vacuum_eV": [-4.57, -3.64], "distance_to_its_periodic_image_ang": 6.6, "atoms_from_its_middle_ang": ["Ag 1.11 0.06 -1.05", "Ag -0.35 2.36 -0.91", "Ag -2.02 0.21 -0.60", "Ag -0.53 -1.92 -0.06", "Ag 1.78 -1.36 1.32", "Ag -0.01 0.66 1.30"], "nearest_slab_atoms_ang": ["H -2.26 -1.39 0.26", "H -3.32 1.47 -1.00", "H -0.15 4.31 -1.06", "H 2.96 1.08 -1.10", "Si 0.45 -2.10 -2.37", "Si 3.24 0.66 -2.55", "Si 1.37 -0.32 -3.69", "Si -0.57 4.52 -2.53", "Si -3.36 1.74 -2.53", "Si -1.46 2.62 -3.63", "H -2.64 -4.33 -1.11"]}}, "states_in_HSE06+D3(BJ)": {"flat": {"moment_of_the_cell_muB": 0.0, "highest_filled_and_lowest_empty_level_on_the_mesh_from_the_vacuum_eV": [-3.95, -3.39]}, "heaped": {"moment_of_the_cell_muB": 0.0, "highest_filled_and_lowest_empty_level_on_the_mesh_from_the_vacuum_eV": [-4.0, -3.41]}, "clean slab": {"band_edges_from_the_vacuum_on_a_2x2_mesh_through_Gamma_eV": [-5.43, -3.59]}, "D3's_part_of_heaped_less_flat_which_can_jump_with_coordination_eV": 0.3}, "lone_adatom": {"binding_against_the_free_atom_eV": {"r²SCAN+rVV10": 1.2, "PBEsol": 1.51, "rev-vdW-DF2": 1.0, "HSE06+D3(BJ)": 1.08}, "in_r²SCAN+rVV10": {"each_atom's_nearest_in_the_slab_ang": ["Si 2.73, Si 2.74, Si 2.85, Si 2.85, H 2.91, H 2.91"], "heights_over_the_clean_slab's_highest_atom_but_H_ang": [-0.35], "largest_move_of_a_slab_atom_but_H_ang": 0.09, "bader_charge_e": 0.02, "atoms'_Hirshfeld_moments_muB": [0.2], "moment_of_the_cell_muB": 1.0, "highest_filled_and_lowest_empty_level_on_the_mesh_from_the_vacuum_eV": [-3.82, -3.69]}}, "free_atom's_unpaired_electrons": {"r²SCAN+rVV10": 1.0, "PBEsol": 1.0, "rev-vdW-DF2": 1.0, "HSE06+D3(BJ)": 1.0}, "bulk_metal_cohesive_energy_eV": {"r²SCAN+rVV10": 3.17, "PBEsol": 3.09, "rev-vdW-DF2": 2.77}, "clean_slab_in_r²SCAN+rVV10": {"band_edges_from_the_vacuum_on_a_2x2_mesh_through_Gamma_eV": [-5.19, -3.77]}, "other_runs": "Those of the lone adatom, the clean slab and the other references are in this pair's record of two atoms, and each smaller cluster's in its own.", "notes_on_the_results": {"doubts": ["With 4 and 6 Ag a reacted structure lies lower in r²SCAN+rVV10, so the intact ones that the energies use are only metastable."]}, "run_times": ["relaxations with a learned potential, and not DFT, 5 runs (86 atoms): 1 to 25 s each on one shared H100.", "search for a cluster's structures on the learned potential PET-MAD-S v1.6.0 (86 atoms): 835 s on 8 vCPUs (AMD EPYC).", "search for a cluster's structures on the learned potential PET-OMat-S v1.0.0 (86 atoms): 354 s on 8 vCPUs (AMD EPYC).", "r²SCAN+rVV10 points of a first look at a cluster, in the DFT code, 13 runs (86 atoms): 53 to 215 s each on 8 vCPUs (AMD EPYC, AMD EPYC 9755, Intel Xeon).", "r²SCAN+rVV10 points of a first look at a cluster (first steps chosen on PET-MAD-S v1.6.0, corrected to them), in the DFT code, 5 runs (86 atoms): 87 to 197 s each on 8 vCPUs (AMD EPYC, AMD EPYC 9755, Intel Xeon).", "r²SCAN+rVV10 points of a first look at a cluster (first steps chosen on PET-OMat-S v1.0.0, corrected to them), in the DFT code, 5 runs (86 atoms): 66 to 106 s each on 8 vCPUs (AMD EPYC, AMD EPYC 9755).", "r²SCAN+rVV10 points that relax a cluster, in the DFT code, 6 runs (86 atoms): 19 to 66 s each on 8 vCPUs (AMD EPYC, AMD EPYC 9755, Intel Xeon).", "r²SCAN+rVV10 points that relax a cluster (first steps chosen on PET-MAD-S v1.6.0, corrected to them), in the DFT code, 2 runs (86 atoms): 38 to 43 s each on 8 vCPUs (AMD EPYC 9755).", "r²SCAN+rVV10 points that relax a cluster, with the search for lower states, in the DFT code, 4 runs (86 atoms): 219 to 603 s each on 16 vCPUs (AMD EPYC, Intel Xeon).", "r²SCAN+rVV10 points that relax a cluster, with the search for lower states (first steps chosen on PET-MAD-S v1.6.0, corrected to them), in the DFT code (86 atoms): 483 s on 16 vCPUs (Intel Xeon Platinum 8488C).", "PBEsol points that relax a cluster, with the search for lower states, in the DFT code (86 atoms): 316 s on 16 vCPUs (Intel Xeon).", "rev-vdW-DF2 points that relax a cluster, with the search for lower states, in the DFT code (86 atoms): 124 s on 16 vCPUs (AMD EPYC).", "HSE06+D3(BJ) single point of a cluster on its slab, with the search for lower states, in the DFT code, 2 runs (86 atoms): 41 to 42 s each on one H100.", "r²SCAN+rVV10 single points of a cluster lifted off its slab, with the search for lower states, in the DFT code, 2 runs (6 atoms): 87 to 99 s each on 8 vCPUs (AMD EPYC 9755).", "PBEsol points that relax a cluster, with the search for lower states (first steps chosen on PET-MAD-S v1.6.0, corrected to them), in the DFT code (86 atoms): 138 s on 16 vCPUs (Intel Xeon).", "rev-vdW-DF2 points that relax a cluster, with the search for lower states (first steps chosen on PET-MAD-S v1.6.0, corrected to them), in the DFT code (86 atoms): 168 s on 16 vCPUs (AMD EPYC)."]}